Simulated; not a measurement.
{"step": "Al(CH3)2F* → Al(CH3)F* + CH3*", "face": "IrAl(110)", "method": "r²SCAN+rVV10 single points in two plane-wave PAW programs, our DFT code and VASP 6.6.1 (at 600 eV, mostly on its GW or hard potentials, with real-space projectors and from a rough start in RPBE), on a saddle and the minima on its two sides, as rev-vdW-DF2 made them from a learned potential's path. They share the slab of 64 atoms, the k-mesh and the smearing. Both values are without spin, so that they can be compared. rev-vdW-DF2 found no moment at the saddle, though r²SCAN may have a lower, magnetic state. The minima needn't be the lowest states of the reactants and products, and a star marks what is adsorbed. This tests the programs, and says nothing of the functional's own error.", "bonded": {"before": "Al to 2 Al and 2 Ir; C to 1 Ir; F to 1 Al", "top": "Al to 2 Al and 2 Ir; C to 1 Al and 1 Ir; F to 1 Al", "after": "Al to 2 Al and 2 Ir; C to 1 Ir; F to 1 Al"}, "top_above_the_minimum_before_it_eV": {"our DFT code": 0.185, "VASP": 0.183, "difference": "0.002 eV, 1.1% of their mean size"}, "top_above_the_minimum_after_it_eV": {"our DFT code": 0.297, "VASP": 0.292, "difference": "0.005 eV, 1.7% of their mean size"}, "run_times": ["r²SCAN+rVV10 single point on a slab in our DFT code, with a search for lower electronic states, 3 runs (74 atoms): 104 to 176 s each on 16 vCPUs (AMD EPYC, Intel Xeon)."]}